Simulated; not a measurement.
{"title": "Diffusion of Mg through WSi₂, as an interstitial", "series": ["Guests in WSi₂, between the sites", "Mg in silicides, between the sites"], "method": "Plane-wave PAW DFT in our DFT code, in a neutral periodic cell of the ideal crystal, of fixed size, at 0 K, with no zero-point energy or spin–orbit coupling. The learned potential PET-OMat-S 1.0 proposed starting structures, and gives none of the values. r²SCAN relaxed them with quicker settings: a 2×2×2 k-mesh, a smearing of 0.2 eV, coarser grids, larger cores for a host's late metals, and plane waves that fade out around 390 eV. r²SCAN's energies are single points at those structures, on a 5×5×5 mesh (interpolated from a coarser one) with that cutoff at 390 eV and a search for lower electronic and magnetic states, and are extrapolated from a smearing of 0.1 eV to none. PBEsol, RPBE and optB86b-vdW gave single points on the coarse mesh, with spin only where r²SCAN has moments and with those structures stretched to each one's own lattice, and take r²SCAN's correction for the mesh.", "search": "The potential found 7 forms and tried 60 paths between them. r²SCAN then made 13 relaxations, screened the saddles that could matter by single points, and made 9 climbing-image elastic bands, from bent starts. No saddle's vibrations were calculated. The search lets the guest push out a host atom that stays near, but adds no other defect to the ideal crystal. This is diffusion through the perfect lattice, while in a real film grain boundaries are often much faster.", "definitions": "The migration barrier is the highest saddle of the lowest path found on which the guest can travel without end, over the defect's lowest form. The highest saddle over the guest's own element is the solution energy plus the barrier. The guest comes from hexagonal close-packed Mg. A relaxation volume is by how much the defect would swell the crystal at a fixed shape (which the bulk modulus also assumes), and directions are on the conventional cell's three axes.", "known_errors": "Interstitials' barriers in compounds haven't been checked against measurements. In tests, a final mesh 1.6 times as dense moved 9 barriers by 0.01 eV on average (0.4% of their size, and 0.03 eV at most), and 21 vacancies' formation energies by 0.03 eV on average (1.4% of their size, and 0.13 eV at most). Cells of twice the size moved 14 barriers by 0.09 eV on average (3.0% of their size, and 0.39 eV at most), and 12 vacancies' formation energies by 0.07 eV on average (2.3% of their size, and 0.29 eV at most). VASP in our DFT code's place moved 7 barriers by 0.01 eV on average (0.3% of their size, and 0.02 eV at most), and 4 vacancies' formation energies by 0.01 eV on average (0.3% of their size, and 0.02 eV at most). The search can miss a lower path or form. Of 53 routes that a test searched again, twice as hard and with other potentials, 4 ended with a saddle or a resting form over 0.1 eV lower, and 2 with one that much higher, by up to 23% of the barrier. ", "host": {"name": "WSi₂", "structure": "tetragonal MoSi₂ type", "space_group": "I4/mmm (139)", "r²SCAN lattice constants, Å": [3.212, 3.212, 7.804], "r²SCAN bulk modulus, GPa": 234, "supercell": "192 sites, at least 15.03 Å from their images", "formation energy, eV per atom": {"r²SCAN": -0.31, "PBEsol": -0.45, "RPBE": -0.3, "optB86b-vdW": -0.31}, "r²SCAN mean Bader charges, e": {"W": 0.09, "Si": -0.04}, "r²SCAN chemical potentials, in eV from the pure elements'": {"W-rich": {"W": 0.0, "Si": -0.47}, "Si-rich": {"W": -0.94, "Si": 0.0}}}, "values": {"migration barrier, eV": {"r²SCAN": 2.51, "PBEsol": 2.56, "RPBE": 2.36, "optB86b-vdW": 2.41}, "solution energy, eV": {"r²SCAN": 6.7, "PBEsol": 6.79, "RPBE": 6.53, "optB86b-vdW": 6.39}, "highest saddle over the guest's own element, eV": {"r²SCAN": 9.21, "PBEsol": 9.35, "RPBE": 8.89, "optB86b-vdW": 8.8}, "directions": "That barrier is for travel within the (0 0 1) plane or any equivalent.", "migration barrier in all three dimensions (an upper bound), eV": {"r²SCAN": 3.95, "PBEsol": 3.88, "RPBE": 3.67, "optB86b-vdW": 3.71}, "agreement": "r²SCAN, PBEsol, RPBE and optB86b-vdW put the migration barrier from 2.36 to 2.56 eV, a spread of 8% of r²SCAN's value."}, "rates": {"about": "Each is log₁₀ of a rate in s⁻¹, as ν exp(−E/kT) with that functional's energy. ν is 6.5 THz, the frequency in a sine-shaped well of the limiting hop's r²SCAN height, length and mass. That leaves out the entropy and the number of equivalent hops, which can add two or more decades, and an error of 0.1 eV is 0.75 decades at 400 °C.", "one interstitial's passages over the highest saddle": {"100 °C": {"r²SCAN": -21.1, "PBEsol": -21.7, "RPBE": -19.0, "optB86b-vdW": -19.7}, "400 °C": {"r²SCAN": -6.0, "PBEsol": -6.3, "RPBE": -4.8, "optB86b-vdW": -5.2}, "800 °C": {"r²SCAN": 1.0, "PBEsol": 0.8, "RPBE": 1.7, "optB86b-vdW": 1.5}}}, "the lowest form, in r²SCAN": {"form": "The guest is on a site of Si, 0.5 Å from its centre. An atom of Si (2.2 Å from the guest) lies off the sites, 2.17 Å from an atom of Si.", "guest's nearest atoms' distances, Å": {"Si": [2.24, 2.48, 2.48, 2.57, 2.73], "W": [2.49, 2.49, 2.72]}, "guest's moment, μB": 0.0, "relaxation volume, Å³": 22.4, "atoms around the guest (x y z from it, Å)": "Si 0.00 -2.13 0.68; Si 1.69 1.17 1.39; Si -1.69 1.17 1.39; W 1.70 1.20 -1.35; W -1.70 1.20 -1.35; Si 0.00 -0.47 -2.53; W 0.00 -0.52 2.67; Si 0.00 2.73 0.00; W 1.64 -2.13 -1.26; W -1.64 -2.13 -1.26; Si 2.05 -2.07 1.39; Si -2.05 -2.07 1.39; Si 3.22 -0.43 -0.02; Si -3.22 -0.43 -0.02"}, "the highest saddle, in r²SCAN": {"on a hop in which": "the guest moves 2.19 Å, an atom of Si moves 1.73 Å and an atom of Si moves 1.73 Å", "guest's nearest atoms' distances, Å": {"Si": [2.31, 2.31, 2.64, 2.64, 2.76, 2.76], "W": [2.47, 2.47]}, "guest's moment, μB": 0.0, "relaxation volume, Å³": 28.6, "atoms around the guest (x y z from it, Å)": "Si -2.12 0.90 0.18; Si 2.13 -0.89 -0.18; W 0.94 -0.93 2.08; W -0.94 0.94 -2.09; Si -0.73 -2.44 0.69; Si 0.74 2.44 -0.69; Si -2.41 -1.10 -0.75; Si 2.41 1.11 0.74; W -2.42 -0.83 1.94; W 2.42 0.83 -1.95; W -0.82 -2.46 -1.99; W 0.82 2.46 1.99; Si -0.76 0.79 3.12; Si 0.76 -0.79 -3.13"}, "path": {"about": "Energies here are r²SCAN's with the quicker settings, over form A, which is the lowest with the final ones. These hops can be repeated without end, and each round advances the guest by 1.61 Å along [1 0 0] on average.", "forms": {"A": {"energy, eV": 0.0, "form": "The guest is on a site of Si, 0.5 Å from its centre. An atom of Si (2.2 Å from the guest) lies off the sites, 2.17 Å from an atom of Si."}}, "hops": [{"from": "A", "to": "A", "in which": "the guest moves 2.19 Å, an atom of Si moves 1.73 Å and an atom of Si moves 1.73 Å", "top, eV": 2.5}]}, "run_times": ["r²SCAN relaxation of the perfect supercell, in our DFT code (192 atoms): 130 s on 16 vCPUs (AMD EPYC).", "r²SCAN single points at the full cutoff, on the fine mesh with a search for lower electronic states, and on the coarse mesh, in our DFT code, 4 runs (192 to 193 atoms): 651 to 1,531 s each on 32 vCPUs (AMD EPYC, AMD EPYC 9755, Intel Xeon).", "single points in PBEsol, RPBE, optB86b-vdW, in our DFT code, 2 runs (192 to 193 atoms): 189 to 980 s each on 8 vCPUs (AMD EPYC, Intel Xeon).", "relaxations of a reference crystal or molecule in each functional, in our DFT code, 8 runs (1 to 8 atoms): 4 to 53 s each on 8 vCPUs (AMD EPYC).", "a search for forms and paths with the learned potential PET-OMat-S 1.0, which only proposes structures (193 atoms): 1,018 s on 8 vCPUs (Intel Xeon).", "a stretch of the search for the lowest path, which is many r²SCAN relaxations and elastic bands, in our DFT code, 3 runs (193 atoms): 1,851 to 3,859 s each on 16 vCPUs (AMD EPYC, Intel Xeon)."]}